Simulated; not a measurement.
{"property": "structure and energy of a dislocation's core", "host": "GaSb", "host_structure": "zinc-blende", "dislocation": "perfect screw dislocation", "burgers_vector": "1/2⟨110⟩, 4.34 Å long", "line": "⟨110⟩", "form": "glide set, reconstructed with a double period", "series": "The perfect screw dislocation by host and by form, and the dislocations of GaSb.", "cell": "A periodic cell of 288 atoms, 8.7 Å long along the line, has two straight dislocations of opposite sign. Each lies 21 Å from the nearest other, and the cell was strained to cancel its mean stress, except along the line. They were begun undissociated, and the cell is too small for widely split partials.", "method": "Plane-wave PAW DFT, at 0 K, with no vibrations or spin–orbit coupling. Every run has a cutoff of 330 eV (the middle of its fade, and below the program's default for many elements), with the DFT code's larger frozen core for Sb, and Gaussian smearing of 0.01 eV. r²SCAN relaxed the structures, at its own lattice. The values in HSE06 and a dielectric-dependent r²SCAN hybrid (6.4% exact exchange, which is 1/ε∞ in r²SCAN) are single points on those. Each supercell's energy follows the DFT code's search for lower electronic states, magnetic ones included. Forces are under 0.005 eV/Å on a 1×1×2 k-mesh that is shifted by a quarter step. The final energies and bands are on Γ-centred meshes, of 1×1×6 in r²SCAN, and 1×1×4 in HSE06 and the dielectric-dependent r²SCAN hybrid.", "search": "Classical potentials, fitted to other crystals of this sort or to this one, relaxed 7580 starts from elasticity, some after heating. DFT relaxed 2 of their low or well-known forms. It also relaxed 3 from further searches in this crystal or its relatives, by DFT or with a potential's help. The learned potential PET-MAD then relaxed 320 random leaps from the lowest, and DFT relaxed none of its other forms. Only neutral, stoichiometric cells of this period were tried.", "definition": "Energies are for each Å of one dislocation, as the mean of the two. The excess is over the same atoms in the perfect crystal, and depends on this cell. The core's energy is that less the array's anisotropic elastic energy, such that a lone dipole of width d along x has 2 E_core + 2 K ln(d/b). So it depends on the choice of b as the core's radius. The excess volume is the cell's over the crystal's for the same atoms, at the crystal's length along the line. Forms are compared by the core's energy, with r²SCAN's elastic energies in every method.", "known_errors": "This kind of calculation missed its check against measurements. Only 4 of 11 HSE06 level depths were within a factor of 1.5 (median error 61%), and those of partials in CdTe, ZnSe and GaN, which charge each other in these cells, were 680–850% too deep. r²SCAN matched 9 of 11 imaged forms, no better than guessing, missing AlN's edge and GaN's mixed core. Two spacings in CdTe were 1% and 11% too wide. Energies and bond lengths are unchecked. For the lowest forms of 12 partials and Lomer dislocations, a cell with 1.8 times the atoms changed the core's energy by 0.005 eV/Å (2%) on average, and the array's HSE06 gap by 0.05 eV (5%). Split and metallic cores can change several times as much. In 19 random cases, twice as many leaps from another seed found a lower form twice, by up to 0.015 eV/Å (4%), and once missed the first search's, by 0.07 eV/Å (12%). In 58 tests of r²SCAN, PBEsol and RPBE on small cells, these settings gave forces within 0.5% of those at 600 eV with the default cores.", "doubts": ["Some of these results are doubtful; see the notes after them."], "excess_energy_eV_per_ang": {"r²SCAN": 0.64, "HSE06": 0.65, "dielectric-dependent r²SCAN hybrid": 0.664}, "in_r²SCAN": {"core_energy_eV_per_ang": 0.309, "elastic_energy_eV_per_ang": 0.331, "prefactor_K_eV_per_ang": 0.307, "excess_volume_ang3_per_ang": 3.2, "crystal": {"lattice_ang": {"a": 6.134}, "stiffness_GPa": {"C11": 87, "C12": 37, "C44": 44}}}, "forms": {"energy_over_r²SCAN's_lowest_form_eV_per_ang": {"a bonding from a further search, split or spread over 9 Å": {"r²SCAN": 0.0, "HSE06": 0.0, "dielectric-dependent r²SCAN hybrid": 0.0}}}, "Kohn_Sham_levels": {"about": "In eV above the perfect crystal's valence edge, as the potential at the atoms farthest from the cores places it, and at the mesh's k-points. Each lowest_empty_level includes any fall that r²SCAN finds on a mesh with 3×3 points across the line, which catches valleys away from Γ. They include the shifts from the array's strain. Where has_gap is false, bands overlap or are partly filled. bands has up to four filled and four empty ones that reach into the gap (in a magnetic cell each is one spin's), each as its lowest and highest level, its filling, and at its end nearest mid-gap its shares within 2.3 bonds of each core (where an even spread gives 0.11).", "r²SCAN": {"crystal's_gap": 0.42, "highest_filled_level": 0.08, "lowest_empty_level": 0.32, "has_gap": true}, "HSE06": {"crystal's_gap": 0.78, "highest_filled_level": 0.13, "lowest_empty_level": 0.6, "has_gap": true, "bands": [[-0.28, 0.13, 1.0, 0.1, 0.1], [0.6, 0.99, 0.0, 0.16, 0.16]]}, "dielectric-dependent r²SCAN hybrid": {"crystal's_gap": 0.7, "highest_filled_level": 0.12, "lowest_empty_level": 0.54, "has_gap": true}}, "structure_in_r²SCAN": {"about": "z is along the line, and y normal to {111}. The atoms nearest to a core are given as element, x, y and z in Å from its middle, and Löwdin charge in e (less the cell's mean). Atoms count as bonded within 1.2 times the crystal's bond, and like ones that share no unlike neighbour within 1.22 times their covalent radii's sum and 1.4 bonds (1.5 if both lack a neighbour).", "cell_ang": [[22.98, -21.27, 2.17], [22.35, 21.27, -2.17], [0.0, 0.0, 8.67]], "one of the two cores": {"period_ang": 8.67, "in_8.67_ang_of_line": {"rings_of_3_4_5_or_7_atoms": {"5": 4, "7": 8}, "atoms_without_their_four_usual_neighbours": {"Ga bonded to 1 Ga and 3 Sb": 2, "Sb bonded to 3 Ga and 1 Sb": 2}}, "shortest_and_longest_bonds_ang": {"Ga–Sb": [2.6, 2.82], "Sb–Sb": [3.01, 3.01], "Ga–Ga": [2.6, 2.6]}, "least_and_greatest_bond_angle_deg": [90, 128], "least_and_greatest_Voronoi_volume_percent_over_the_crystal's": [-3.5, 9.7], "atoms": ["Sb 0.81 -0.59 7.58 0.22", "Sb 0.84 -0.55 4.57 0.22", "Ga -0.98 0.66 0.44 -0.21", "Ga -0.94 0.72 3.04 -0.21", "Ga 3.15 0.41 8.52 -0.20", "Ga 0.73 -3.09 3.63 -0.21", "Sb -3.20 -0.31 4.18 0.17", "Sb -0.81 3.14 7.97 0.18", "Ga 3.27 0.45 4.38 -0.22", "Ga 0.73 -3.22 7.77 -0.22", "Sb -3.34 -0.37 8.63 0.20", "Sb -0.81 3.30 3.52 0.20", "Sb -1.75 -3.88 2.84 0.19", "Sb 3.03 3.01 0.65 0.19", "Ga -3.12 -2.94 4.83 -0.20", "Sb -1.80 -3.90 7.14 0.19", "Sb 3.02 3.06 5.03 0.19", "Ga -3.10 -2.99 0.54 -0.19", "Ga 1.68 3.98 7.33 -0.20", "Ga 1.73 3.98 2.95 -0.19", "Sb 4.34 -0.47 2.07 0.23", "Sb 1.97 -3.92 1.41 0.23", "Ga -4.46 0.57 6.34 -0.19", "Ga -2.07 4.03 5.80 -0.20", "Sb 4.59 -0.49 6.43 0.22", "Sb 2.07 -4.14 5.71 0.22", "Ga -4.63 0.52 2.06 -0.21", "Ga -2.09 4.21 1.41 -0.21"]}}, "notes_on_the_results": {"doubts": ["The lowest form here is split into two 30° partials, side by side. "]}, "run_times": ["r²SCAN relaxations of a clean dipole's atoms and cell, in the DFT code (288 atoms): 59 s on one H200.", "r²SCAN band edges of a clean dipole, in the DFT code, 2 runs (288 atoms): 108 to 160 s each on 16 vCPUs (AMD EPYC).", "r²SCAN band edges of a clean dipole, in the DFT code (288 atoms): 50 s on one H200.", "r²SCAN single point of a clean dipole, with a search for lower electronic states, in the DFT code (288 atoms): 37 s on one H200.", "HSE06 single point of a clean dipole, with a search for lower electronic states, in the DFT code (288 atoms): 58 s on one H200.", "dielectric-dependent r²SCAN hybrid single point of a clean dipole, with a search for lower electronic states, in the DFT code (288 atoms): 67 s on one H200.", "a search for other forms of the cores, with the learned potential PET-MAD, 2 runs (288 atoms): 349 to 484 s each on 16 vCPUs (AMD EPYC, Intel Xeon).", "r²SCAN single point of the perfect supercell, with a search for lower electronic states, in the DFT code (288 atoms): 39 s on one H100.", "HSE06 single point of the perfect supercell, with a search for lower electronic states, in the DFT code (288 atoms): 43 s on one H200.", "dielectric-dependent r²SCAN hybrid single point of the perfect supercell, with a search for lower electronic states, in the DFT code (288 atoms): 51 s on one H200.", "r²SCAN relaxations of a clean dipole's atoms and cell, in the DFT code, 2 runs (288 atoms): 1,108 to 2,122 s each on 60 vCPUs (AMD EPYC, Intel Xeon)."]}